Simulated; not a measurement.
{"property": "nucleation of a metal on a surface: a small cluster, flat against heaped", "metal": "W", "atoms": 3, "substrate": "monolayer MoTe₂", "series": ["W clusters on monolayer MoTe₂, by the number of atoms", "Clusters of 3 atoms on monolayer MoTe₂, by the metal", "Clusters of 3 W atoms, by the substrate"], "slab": "It's one free-standing layer. Its cell has 48 atoms.", "method": "Plane-wave PAW DFT, with a dipole correction, a 2×2 k-mesh and 0.03 eV of Gaussian smearing, from which the energies are extrapolated to none. r²SCAN+rVV10 (cutoff 450 eV) chose the structures. PBEsol (420 eV) and rev-vdW-DF2 (420 eV) relaxed those again wherever they give a value, with no wider search. Each of these has its own lattice constant. In the DFT code each final energy had a search for lower electronic states with collinear spins, which doesn't try every magnetic order. There is no spin–orbit, zero-point or thermal term, and no vibrations were calculated. The free atom is in each method's lowest state, which needn't be the real atom's.", "search": "The learned potentials PET-MAD-S v1.6.0 and PET-OMat-S v1.0.0 (with D3) and a third one relaxed 434 random, grown and altered starts, some of them as deep as the lone adatom, and any that split or came within 4.3 Å of its periodic image was dropped. r²SCAN+rVV10 at 450 eV on a 1×1 k-mesh shifted off Γ began to relax 18 of their low structures, and went on with 9, of which 5 had the full settings. A potential also chose some of the relaxations' steps, but every structure here ends on DFT's own forces (at most 0.06 eV/Å, or 0.08 in the other relaxed methods).", "definitions": "A cluster is heaped if an atom sits on top of others, or stands over 1.2 Å above one and clearly further from the slab, so an upright one counts. Any other is called flat, and can be tilted, puckered or even three-dimensional. Either may be a saddle. One under which a bond of the slab has parted counts apart, as reacted. Reactions, alloying and defects weren't searched for. But for their difference, the energies are of the lower of flat and heaped, and a positive binding is a gain.", "known_errors": "This method missed our own marks against measurements. In r²SCAN+rVV10, dimers' binding on metals had a median error of 47% (0.09 eV; always guessing the measured median gives 34%), too strong in 6 of 14, with the right sign in 10 of 11 changes over 0.1 eV. Lone atoms' binding, nearly all on metals, had a median error of 26% (0.53 eV; always guessing the measured median gives 15%), too strong in 21 of 26, with the right sign in 48 of 62 changes over 0.1 eV. Whether the flat cluster of six is the lower gave the observed wetting in 50 of 59 pairs, and wrongly said 'wets' in 9 and 'does not wet' in 0, while guessing that metals alone are wetted gets 50. No nitride, silica or passivated face was among these. A search of twice the effort from another seed, on 25 random pairs of this sort, ended over 0.1 eV lower for 8 of 129 structures and as much higher for 1 (by at most 1.2 eV, or 11% of that one's binding against free atoms). It found 6 forms that the first hadn't, and missed 3. With a denser mesh (and a metal one layer thicker) or a wider sheet, the binding per atom of 12 clusters of four against free atoms moved by at most 0.09 eV (2%). Heaped less flat moved by at most 0.11 eV (10% of its mean size), but for one case whose new search missed the lowest heap, by 2.0 eV.", "doubts": ["Some of these results are doubtful; see the notes after them."], "note": "Its flat form's atoms differ in height by 1.0 Å, so that form isn't a level layer.", "energies_eV": {"heaped less flat, for the whole cluster (positive if flat is lower)": {"r²SCAN+rVV10": 0.22, "PBEsol": 0.12, "rev-vdW-DF2": 0.08}, "binding per atom, against lone adatoms": {"r²SCAN+rVV10": -1.23, "PBEsol": -0.82, "rev-vdW-DF2": -0.89}, "binding of the last atom, against a lone adatom": {"r²SCAN+rVV10": 0.48, "PBEsol": 1.07, "rev-vdW-DF2": 0.82}, "energy per atom over the bulk metal": {"r²SCAN+rVV10": 4.6, "PBEsol": 4.43, "rev-vdW-DF2": 4.28}, "binding per atom, against free atoms": {"r²SCAN+rVV10": 3.75, "PBEsol": 4.71, "rev-vdW-DF2": 4.45}}, "agreement_on_the_sign": {"heaped less flat, for the whole cluster (positive if flat is lower)": "all 3 methods agree", "binding per atom, against lone adatoms": "all 3 methods agree"}, "reacted_over_the_lowest_intact_in_r²SCAN+rVV10_eV": -8.52, "structures_in_r²SCAN+rVV10": {"surface_cell_ang": [[14.16, 0.0], [7.08, 12.26]], "flat": {"shape": "planar", "raised_atoms": 0, "distances_between_neighbours_ang": [2.21, 2.4, 2.48], "each_atom's_nearest_in_the_slab_ang": ["Te 2.84, Te 3.06", "Te 2.72", "Te 2.66, Te 2.68, Te 2.75"], "heights_over_the_clean_slab's_highest_atom_but_H_ang": [2.32, 2.65, 1.6], "largest_move_of_a_slab_atom_but_H_ang": 0.21, "bader_charge_e": 0.6, "atoms'_Hirshfeld_moments_muB": [0.8, -0.3, -0.5], "moment_of_the_cell_muB": 0.0, "highest_filled_and_lowest_empty_level_on_the_mesh_from_the_vacuum_eV": [-4.19, -3.83], "binding_within_the_cluster_lifted_off_and_frozen_eV": 7.77, "binding_of_that_frozen_cluster_to_the_slab_eV": 3.49, "distance_to_its_periodic_image_ang": 12.0, "atoms_from_its_middle_ang": ["W -0.83 1.05 0.13", "W 1.19 0.22 0.46", "W -0.37 -1.27 -0.59"], "nearest_slab_atoms_ang": ["Te -2.31 -0.35 -2.15", "Te 1.58 -0.35 -2.18", "Te -0.40 -3.56 -2.13", "Te -0.39 2.66 -2.16", "Mo -0.42 -1.42 -3.89"]}, "heaped": {"shape": "planar", "raised_atoms": 1, "distances_between_neighbours_ang": [2.29, 2.29, 2.35], "each_atom's_nearest_in_the_slab_ang": ["Te 2.82, Te 2.83", "Te 4.44", "Te 2.82, Te 2.82"], "heights_over_the_clean_slab's_highest_atom_but_H_ang": [2.02, 3.86, 2.02], "largest_move_of_a_slab_atom_but_H_ang": 0.21, "bader_charge_e": 0.59, "atoms'_Hirshfeld_moments_muB": [0.6, -0.7, 0.6], "moment_of_the_cell_muB": 0.0, "highest_filled_and_lowest_empty_level_on_the_mesh_from_the_vacuum_eV": [-4.0, -3.56], "binding_within_the_cluster_lifted_off_and_frozen_eV": 8.08, "binding_of_that_frozen_cluster_to_the_slab_eV": 2.96, "distance_to_its_periodic_image_ang": 11.8, "atoms_from_its_middle_ang": ["W -0.79 0.90 -0.61", "W 0.40 0.23 1.23", "W 0.39 -1.13 -0.62"], "nearest_slab_atoms_ang": ["Te -1.29 -0.74 -2.84", "Te 2.27 -0.72 -2.68", "Te 0.51 2.33 -2.68", "Te 0.49 -3.80 -2.55", "Te -3.05 2.33 -2.55"]}, "reacted": {"shape": "planar", "distances_between_neighbours_ang": [2.81, 2.81, 3.01], "each_atom's_nearest_in_the_slab_ang": ["Mo 2.58, Te 2.70, Te 2.71, Te 2.75, Te 2.80, Mo 2.81", "Mo 2.72, Te 2.77, Te 2.82, Te 2.82, Te 2.82, Te 2.82", "Mo 2.58, Te 2.70, Te 2.71, Te 2.76, Te 2.80, Mo 2.81"], "heights_over_the_clean_slab's_highest_atom_but_H_ang": [-1.47, -1.6, -1.47], "slab_bonds_parted": {"Mo–Te": 5}, "largest_move_of_a_slab_atom_but_H_ang": 1.63, "bader_charge_e": 1.62, "atoms'_Hirshfeld_moments_muB": [0.0, 0.2, 0.0], "moment_of_the_cell_muB": 4.0, "highest_filled_and_lowest_empty_level_on_the_mesh_from_the_vacuum_eV": [-4.09, -4.0], "distance_to_its_periodic_image_ang": 11.1, "atoms_from_its_middle_ang": ["W -1.44 0.91 0.04", "W 1.37 0.79 -0.09", "W 0.07 -1.70 0.04"], "nearest_slab_atoms_ang": ["Mo -2.37 -1.37 -0.73", "Te -0.04 -0.02 2.15", "Te -0.32 -0.19 -2.17", "Mo 3.72 2.15 -0.23", "Te -2.16 2.99 1.70", "Te 1.51 -3.36 1.70", "Te -3.68 -0.12 1.37", "Te -1.95 -3.13 1.37", "Mo -3.98 2.04 -0.32", "Mo -0.22 -4.47 -0.32", "Te 3.33 0.03 -1.96", "Te 1.69 2.87 -1.96", "Te 3.50 0.07 1.62", "Te 1.81 3.00 1.62", "Te -2.02 2.83 -1.99", "Te 1.44 -3.16 -1.99", "Mo -0.18 3.56 -0.12", "Mo 3.00 -1.94 -0.12"]}}, "lone_adatom": {"binding_against_the_free_atom_eV": {"r²SCAN+rVV10": 4.99, "PBEsol": 5.53, "rev-vdW-DF2": 5.34}, "in_r²SCAN+rVV10": {"each_atom's_nearest_in_the_slab_ang": ["Mo 2.50, Mo 2.54, Mo 2.54, Te 2.72, Te 2.72, Te 2.72"], "heights_over_the_clean_slab's_highest_atom_but_H_ang": [-1.79], "largest_move_of_a_slab_atom_but_H_ang": 0.54, "bader_charge_e": 0.54, "atoms'_Hirshfeld_moments_muB": [0.2], "moment_of_the_cell_muB": 2.0, "highest_filled_and_lowest_empty_level_on_the_mesh_from_the_vacuum_eV": [-4.12, -3.98]}}, "free_atom's_unpaired_electrons": {"r²SCAN+rVV10": 6.0, "PBEsol": 6.0, "rev-vdW-DF2": 6.0, "HSE06+D3(BJ)": 6.0}, "bulk_metal_cohesive_energy_eV": {"r²SCAN+rVV10": 8.35, "PBEsol": 9.14, "rev-vdW-DF2": 8.73}, "clean_slab_in_r²SCAN+rVV10": {"band_edges_from_the_vacuum_on_a_3x3_mesh_through_Gamma_eV": [-5.07, -3.9]}, "other_runs": "Those of the lone adatom, the clean slab and the other references are in this pair's record of two atoms, and each smaller cluster's in its own.", "notes_on_the_results": {"doubts": ["The lone adatom lies 1.8 Å below the slab's highest atom but H, and so in the surface or a hollow of it.", "In r²SCAN+rVV10 the lone adatom has sunk into the surface, while 3 of the 3 atoms of the cluster that the energies use lie over 1.5 Å higher. So its bindings against lone adatoms include the cost of bringing those up, and don't say how atoms bind when they meet on top of the surface.", "With 1, 2 and 3 W a reacted structure lies lower in r²SCAN+rVV10, so the intact ones that the energies use are only metastable."]}, "run_times": ["relaxations with a learned potential, and not DFT, 4 runs (51 atoms): 1 to 14 s each on one shared H100.", "search for a cluster's structures on the learned potential PET-MAD-S v1.6.0 (51 atoms): 150 s on 8 vCPUs (Intel Xeon).", "search for a cluster's structures on the learned potential PET-OMat-S v1.0.0 (51 atoms): 170 s on 8 vCPUs (Intel Xeon).", "r²SCAN+rVV10 points of a first look at a cluster, in the DFT code, 9 runs (51 atoms): 265 to 1,496 s each on 8 vCPUs (AMD EPYC, AMD EPYC 9755, Intel Xeon).", "r²SCAN+rVV10 points of a first look at a cluster (first steps chosen on PET-MAD-S v1.6.0, corrected to them), in the DFT code, 3 runs (51 atoms): 321 to 836 s each on 8 vCPUs (AMD EPYC, Intel Xeon).", "r²SCAN+rVV10 points of a first look at a cluster (first steps chosen on PET-OMat-S v1.0.0, corrected to them), in the DFT code, 3 runs (51 atoms): 1,118 to 1,288 s each on 8 vCPUs (AMD EPYC 9755, Intel Xeon).", "r²SCAN+rVV10 points that relax a cluster, in the DFT code, 3 runs (51 atoms): 461 to 576 s each on 8 vCPUs (Intel Xeon).", "r²SCAN+rVV10 points that relax a cluster (first steps chosen on PET-OMat-S v1.0.0, corrected to them), in the DFT code (51 atoms): 255 s on 8 vCPUs (Intel Xeon).", "r²SCAN+rVV10 points that relax a cluster (first steps chosen on PET-MAD-S v1.6.0, corrected to them), in the DFT code (51 atoms): 675 s on 8 vCPUs (Intel Xeon).", "r²SCAN+rVV10 points that relax a cluster, with the search for lower states, in the DFT code, 2 runs (51 atoms): 962 to 1,414 s each on 16 vCPUs (AMD EPYC, Intel Xeon).", "r²SCAN+rVV10 points that relax a cluster, with the search for lower states (first steps chosen on PET-OMat-S v1.0.0, corrected to them), in the DFT code (51 atoms): 2,048 s on 16 vCPUs (AMD EPYC 9755).", "r²SCAN+rVV10 points that relax a cluster, with the search for lower states (first steps chosen on PET-MAD-S v1.6.0, corrected to them), in the DFT code (51 atoms): 2,215 s on 16 vCPUs (Intel Xeon).", "search for a cluster's structures at the lone adatom's depth, on the learned potential PET-MAD-S v1.6.0, 2 runs (51 atoms): 54 to 66 s each on 16 vCPUs (AMD EPYC).", "search for a cluster's structures at the lone adatom's depth, on the learned potential PET-OMat-S v1.0.0, 2 runs (51 atoms): 40 to 58 s each on 16 vCPUs (AMD EPYC, Intel Xeon).", "r²SCAN+rVV10 points of a first look at a cluster (first steps chosen on PET-MAD-S v1.6.0, corrected to them), in the DFT code (51 atoms): 27 s on one H100.", "r²SCAN+rVV10 points of a first look at a cluster (first steps chosen on PET-OMat-S v1.0.0, corrected to them), in the DFT code, 2 runs (51 atoms): 24 to 30 s each on one H100.", "r²SCAN+rVV10 points that relax a cluster (first steps chosen on PET-OMat-S v1.0.0, corrected to them), in the DFT code, 2 runs (51 atoms): 33 to 65 s each on one H100.", "r²SCAN+rVV10 points that relax a cluster (first steps chosen on PET-MAD-S v1.6.0, corrected to them), in the DFT code (51 atoms): 35 s on one H100.", "r²SCAN+rVV10 points that relax a cluster, with the search for lower states (first steps chosen on PET-MAD-S v1.6.0, corrected to them), in the DFT code (51 atoms): 48 s on one H100.", "PBEsol points that relax a cluster, with the search for lower states, in the DFT code (51 atoms): 1,655 s on 16 vCPUs (Intel Xeon).", "rev-vdW-DF2 points that relax a cluster, with the search for lower states, in the DFT code (51 atoms): 925 s on 16 vCPUs (Intel Xeon).", "r²SCAN+rVV10 single points of a cluster lifted off its slab, with the search for lower states, in the DFT code, 2 runs (3 atoms): 212 to 321 s each on 8 vCPUs (AMD EPYC 9755).", "PBEsol points that relax a cluster, with the search for lower states (first steps chosen on PET-MAD-S v1.6.0, corrected to them), in the DFT code (51 atoms): 751 s on 16 vCPUs (Intel Xeon).", "rev-vdW-DF2 points that relax a cluster, with the search for lower states (first steps chosen on PET-MAD-S v1.6.0, corrected to them), in the DFT code (51 atoms): 252 s on 16 vCPUs (AMD EPYC)."]}